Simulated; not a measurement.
{"formula": "Cu6GaO8Br", "space_group": "Fm-3m", "property": "effective masses", "method": {"name": "r²SCAN without spin–orbit coupling or phonons, as the bare bands' conductivity masses, averaged over each edge's carriers at 300 K", "program": "The DFT code and BoltzTraP2 26.3.1", "known_error": "We have no test on magnets or on bands as narrow as its holes', whose masses depend strongly on the functional, and whose real carriers often hop as small polarons."}, "notes": ["The distance to the next band is the least at one k-point, among the states within 0.1 eV of the edge.", "The masses are averaged over magnetic domains.", "The moments are held in their order, which a real crystal may have lost at 300 K. Another order, even of nearly the same energy, can halve or double a heavy mass.", "The remaining notes are on the crystal's structure and ground state.", "r²SCAN can choose the wrong magnetic order, or give one to a crystal that really has none."], "caution": "Some of these results are doubtful; see the notes after them.", "structure": {"cell": {"a": 8.995}, "sites": [["Cu", "24d", 0, 0.25, 0.25], ["Ga", "4a", 0, 0, 0], ["Br", "4b", 0.5, 0.5, 0.5], ["O", "32f", 0.1388, 0.1388, 0.1388]], "relaxed_in": "r²SCAN", "starting_structure": "a guess, made by putting other elements into a structure that a learned potential had relaxed, and scaling its cell"}, "values": {"electron_mass_mₑ": 1.6, "electron_density_of_states_mass_mₑ": 1.9, "effective_density_of_conduction_states_at_300_K_per_cm3": 6.8e+19, "distance_to_the_next_conduction_band_of_its_spin_eV": 0.2, "hole_mass_mₑ": 4.5, "hole_density_of_states_mass_mₑ": 10, "effective_density_of_valence_states_at_300_K_per_cm3": 8.1e+20, "distance_to_the_next_valence_band_of_its_spin_eV": 0.03}, "ground_state": {"method": "r²SCAN", "program": "dft", "energy_above_hull_meV_per_atom": 0, "magnetic_order": "antiferromagnetic", "kind_of_order_is_decided_in_this_method": false}, "notes_on_the_results": {"notes": ["The gap of these bands, 0.10 eV, is well under HSE06's, 0.57, but HSE06 can overstate the gaps of such compounds, so either may be the nearer.", "The magnetic cell is twice as large as the crystal's primitive cell. That folds the bands, so the next band can be the same one, brought from another wavevector.", "The remaining notes are on the crystal's structure and ground state.", "In its magnetic order, a distortion strains the crystal by up to 1.3% and shifts atoms by up to 0.08 Å, which is averaged out in the structure that is given.", "Without a U, the gap in r²SCAN of a compound with moments on an open d shell can be several times too narrow."]}, "run_times": {"this_property": ["r²SCAN single point with band energies, 10 runs (32 atoms, 256 k-points, spin-polarised): from 35 s (bands at 1 k-point) to 6.2 min (bands at 160 k-points) on 16 vCPUs, summing to 39 min.", "BoltzTraP2, band interpolation and Boltzmann transport (32 atoms, 12 bands, 560 irreducible k-points): 38 s on 4 vCPUs (Intel Xeon).", "Together these used 11 vCPU-hours."]}}